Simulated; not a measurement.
{"material": "AlN with Sc on 66.7% of the cation sites, stress-free", "wanted": "its permittivity, stiffness and piezoelectric constants", "series": ["AlN with n Sc on cation sites, in a cell of 48 formula units, stress-free: the number n changes"], "method": "Plane-wave PAW DFT, at 0 K, in a neutral periodic cell of 48 formula units, Sc32Al16N48, with a smooth cutoff centred at 570 eV. Structures were searched with the learned potential PET-MAD, and relaxed on the forces of r²SCAN+rVV10. The cations are in one fixed quasi-random arrangement. The cell's a and c are relaxed, and it keeps its hexagonal shape.", "phases": {"wurtzite": {"not_found": "It flattened into the non-polar layered structure. It ended with a mean buckling of 0.05 Å, 21 columns flat, and its atoms 0.11 Å rms sideways from their sites."}}, "run_times": ["one phase's search with PET-MAD, and its r²SCAN+rVV10 relaxations (96 atoms): 416 s on 4 vCPUs (AMD EPYC).", "one phase's search with PET-MAD, and its r²SCAN+rVV10 relaxations (96 atoms): 287 s on 8 vCPUs (AMD EPYC)."]}